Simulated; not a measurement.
{"formula": "Ba2YB18", "space_group": "P4/mmm", "property": "orbital make-up of the electronic states", "method": {"name": "r²SCAN, with Löwdin's projections of the states", "program": "our DFT code", "known_error": "In our tests on 61 crystals, our DFT code and VASP agreed within 0.05 eV on a centre and 1 point on a share nine times in ten, but another choice of orbitals often changes a share by 10 to 60% of itself, and typically moves a centre by 0.1 eV, or by 0.3 for an early metal's d and 0.7 for a metal's p."}, "notes": ["Our DFT code projects the states on free atoms' orbitals, made orthogonal by Löwdin's method, and our own script averages over energy, so counts and shares are approximate.", "A shell's centre is the mean energy of the middle 80% of its filled states, over all its element's atoms, and its marks are the means around their 10% and 90% points. Its count includes its share of the bonds, so a formally empty shell has one too.", "Energies are from the Fermi level, and states are counted down to −17 eV. A shell may have gaps between its marks, so its centre is a mean and needn't be a level. Weight in a distant band can pull a mark far out, and the centre too.", "Densities of states are of both spins, and are converged to about 5%, except beside narrow peaks and in dips. Those at the Fermi level are averaged over about 0.1 eV, so beside a steep edge they take in its tail.", "The rest of the states lies in shells that aren't named, such as most elements' outer s, or in no orbital, as between the atoms. Most metals' empty p shells aren't projected on, so their neighbours' counts and shares take in part of that weight.", "The empty d shell of Ba is projected on for the shares, and not for the counts.", "The d shells of Ba and Y are wide enough to take in part of the neighbours' states, so their weight in the filled states and at the Fermi level can be too high.", "These states are calculated without spin–orbit coupling, which would split Ba 5p."], "structure": {"cell": {"a": 4.202, "c": 12.618}, "sites": [["Ba", "2g", 0, 0, 0.332], ["Y", "1a", 0, 0, 0], ["B", "2h", 0.5, 0.5, 0.0646], ["B", "2h", 0.5, 0.5, 0.2617], ["B", "2h", 0.5, 0.5, 0.4005], ["B", "4o", 0.2039, 0.5, 0.5], ["B", "8t", 0.202, 0.5, 0.1612]], "relaxed_in": "r²SCAN", "starting_structure": "a guess, made by putting other elements into another crystal's structure, and relaxing or resizing it with learned potentials"}, "values": {"filled_shells": {"Ba 5p": {"electrons_per_atom": 5.9, "centre_eV": -12.94, "lower_mark_eV": -13.6, "upper_mark_eV": -8.8}, "Y 4d": {"electrons_per_atom": 1.5, "centre_eV": -4.27, "lower_mark_eV": -9.8, "upper_mark_eV": -0.5}, "B 2p": {"electrons_per_atom": 2.5, "centre_eV": -5.2, "lower_mark_eV": -12.0, "upper_mark_eV": -2.2}}, "states_at_the_fermi_level_per_eV_per_atom": 0.054, "mean_states_per_eV_per_atom_in_ranges_from_the_fermi_level": {"−1.5 to 0 eV": 0.06, "−0.3 to 0 eV": 0.052, "0 to 0.3 eV": 0.059, "0 to 1.5 eV": 0.093}, "shares_at_the_fermi_level_percent": {"B 2p": 49, "Y 4d": 31, "Ba 5d": 17, "the rest": 3}, "states_at_the_fermi_level_per_eV_per_atom_of_its_element": {"Ba 5d": 0.097, "Y 4d": 0.35, "B 2p": 0.031}}, "ground_state": {"method": "r²SCAN", "program": "our DFT code", "energy_above_hull_meV_per_atom": 0, "magnetic_order": "none"}, "notes_on_the_results": {"notes": ["Within 1.5 eV of the Fermi level the density of states, per eV and atom and averaged over about 0.1 eV, is highest (0.13) at the upper end of that range. Within 1.5 eV of the Fermi level it is lowest (0.037) at −1.00 eV."]}, "run_times": {"this_property": ["Our DFT code, r²SCAN single point with density of states, 2 runs (21 atoms, 243 k-points, 1,536-point k-mesh for the density of states): 19 to 20 s each on 16 vCPUs (AMD EPYC).", "Of these, the runs added for the analysis of the shells (methods run: r²SCAN) used 5.3 vCPU-minutes.", "Of these, the runs added for the analysis of the Fermi level (methods run: r²SCAN) used 5.1 vCPU-minutes.", "A calculation may also rest on runs that weren't added for it."]}}